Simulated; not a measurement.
{"formula": "Cs3Zr2Cl9", "space_group": "P6_3/mmc", "property": "orbital make-up of the electronic states", "method": {"name": "r²SCAN+rVV10, with Löwdin's projections of the states", "program": "our DFT code", "known_error": "In our tests on 61 crystals, our DFT code and VASP agreed within 0.05 eV on a centre and 1 point on a share nine times in ten, but another choice of orbitals often changes a share by 10 to 60% of itself, and typically moves a centre by 0.1 eV, or by 0.3 for an early metal's d and 0.7 for a metal's p."}, "notes": ["Our DFT code projects the states on free atoms' orbitals, made orthogonal by Löwdin's method, and our own script averages over energy, so counts and shares are approximate.", "A shell's centre is the mean energy of the middle 80% of its filled states, over all its element's atoms, and its marks are the means around their 10% and 90% points. Its count includes its share of the bonds, so a formally empty shell has one too.", "Energies are from the valence-band top, and states are counted down to −17 eV. A shell may have gaps between its marks, so its centre is a mean and needn't be a level. Weight in a distant band can pull a mark far out, and the centre too.", "The shares of the highest filled and the lowest empty state are means over any states that are degenerate with them. Those within 0.3 eV can differ, since a flatter band nearby can outweigh that state.", "The rest of the states lies in shells that aren't named, such as most elements' outer s, or in no orbital, as between the atoms. Most metals' empty p shells aren't projected on, so their neighbours' counts and shares take in part of that weight.", "The empty d shell of Cs isn't projected on, so the other atoms' shares take in part of that weight.", "These states are calculated without spin–orbit coupling, which would split Cs 5p."], "caution": "The crystal's structure or ground state is in some doubt; see the notes after the results.", "structure": {"cell": {"a": 7.386, "c": 17.701}, "sites": [["Cs", "2b", 0, 0, 0.25], ["Cs", "4f", "1/3", "2/3", 0.0742], ["Zr", "4f", "1/3", "2/3", 0.6662], ["Cl", "6h", 0.4986, -0.0028, 0.25], ["Cl", "12k", 0.1699, 0.3398, 0.5904]], "relaxed_in": "r²SCAN+rVV10", "starting_structure": "a guess, made by putting other elements into another crystal's structure, and relaxing or resizing it with learned potentials"}, "values": {"filled_shells": {"Cs 5p": {"electrons_per_atom": 6.0, "centre_eV": -9.13, "lower_mark_eV": -9.3, "upper_mark_eV": -8.8}, "Zr 4d": {"electrons_per_atom": 2.6, "centre_eV": -3.88, "lower_mark_eV": null, "upper_mark_eV": 0.0}, "Cl 3p": {"electrons_per_atom": 5.5, "centre_eV": -4.63, "lower_mark_eV": -6.0, "upper_mark_eV": -3.6}}, "shares_within_0.3_eV_of_the_valence_band_top_percent": {"Zr 4d": 79, "Cl 3p": 16, "the rest": 5}, "shares_within_0.3_eV_of_the_conduction_band_bottom_percent": {"Zr 4d": 77, "Cl 3p": 16, "the rest": 7}, "shares_of_the_highest_filled_state_percent": {"Zr 4d": 79, "Cl 3p": 17, "the rest": 3}, "shares_of_the_lowest_empty_state_percent": {"Zr 4d": 76, "Cl 3p": 16, "the rest": 9}}, "ground_state": {"method": "r²SCAN+rVV10", "program": "our DFT code", "energy_above_hull_meV_per_atom": 7, "magnetic_order": "none"}, "notes_on_the_results": {"notes": ["Part of Zr 4d lies far down, among the s bands, which pull its lower mark down to −9.0 eV, so that isn't given as a value.", "The highest energy at which Cs 5p holds most of the states is −9.00 eV, and the next band begins 2.35 eV above that.", "The remaining notes are on the crystal's structure and ground state.", "At its size, the gap in r²SCAN+rVV10 is typically 20 to 40% too narrow, by our tests, and can be under half the real one."]}, "run_times": {"this_property": ["Our DFT code, r²SCAN+rVV10 single point with density of states (28 atoms, 75 k-points, 324-point k-mesh for the density of states): 79 s on 16 vCPUs (Intel Xeon)."]}}